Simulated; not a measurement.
{"film": "amorphous InGaZnO₄ of low density (5.53 g/cm³)", "defect": "a doubly ionised oxygen vacancy", "series": "Oxygen vacancies in whole cells of amorphous In–Ga–Zn oxides, from film to film", "method": "Plane-wave PAW DFT in our DFT code, at the one k-point (¼, ¼, ¼) and at the film's own fixed lattice. r²SCAN found the structures, with the middle of a smooth cutoff at 330 eV in the searches and then at 540 eV. HSE06, DD-PBE0 and HISS are single points at those structures, at 510 eV. DD-PBE0 has 1/ε∞ = 0.292 of exact exchange, by the film's calculated ε∞, and HISS is a double range-separated hybrid. An even number of electrons was relaxed without spin, and then tested for a lower magnetic state in r²SCAN, but not in the hybrids. \"HSE06, relaxed\" has each structure converged again in HSE06. The search alone was at the k-point (½, ½, ½). A site is named by the metals about its O in the perfect film. A vacancy's site is the O's place that is left over when all O are matched to those by the least movement. The vacancy was relaxed at every O, and again with each near O halfway into it. Further starts came from a learned potential, which relaxed nine hard shakes at every O, and annealed the 16 lowest sites for 16 ps at up to 900 K. The neutral vacancy was relaxed at every O and about the lowest ionised forms, with metals drawn together, but had no anneal of its own, which may raise the level. A neutral form counts only if it keeps its electrons, though one that gives them to the conduction band may lie lower. A minimum or a hop wasn't kept if its atoms that move over 0.5 Å (16 or more, for a neutral form) form a chain across the cell, and so join their own images. A glass can relax for good when it's disturbed. So at low or limiting minima the defect was undone and the film relaxed, and any gain of over 0.05 eV was added back there, and at each minimum that is nearer to that film than to the first. That test can miss a gain, so a low site may still owe some of its depth to one. It can also find a gain that a form hadn't taken, which puts that form too high. A vacancy's O was put back in its own place and in other holes, 24 of them for the lowest sites. Hops between those minima were then tried in rounds, the likeliest to carry the flow first, by nudged elastic bands, and each saddle was converged and relaxed down both sides. It gets the lesser of their gains, and lies no lower than either. A converged elastic band also joins its own ends, at its top, and a low one that failed to was run longer, with twice the images. A band can step over a narrow saddle or a gain, or pass through a minimum or a hop that spans the cell, and so may join its ends too low. A minimum's chain across the cell was counted from the first film. But once the search had ended, up to two refused minima of charge +2 were tested further, if they lay over 0.05 eV under the lowest and had no chain as counted from a film that had relaxed for good. Each was kept if it stayed that low after more tests for a gain, and also after allowing for its change against plain vacancies in a cell four times as large. A gain that those tests found was also added back at any kept minimum that is nearer to its film than to every earlier one. The long-range barrier is the top of the lowest way that was found from a site to its own periodic image, over the cell's lowest site, without the zero-point energy. The diffusivity D is that of one defect in equilibrium on the whole periodic network, as the mean of three axes. The search aims at the lowest way in any direction, so D is often that of one channel, which repeats from cell to cell. Rates are from harmonic transition-state theory with quantum modes and no thermal expansion, times Skodje and Truhlar's tunnelling factor for a parabolic barrier. A prefactor is one saddle's rate divided by exp(−barrier/kT), so it includes the zero-point energy, which the barrier leaves out. Every method's rate has r²SCAN's prefactor, in which any other mode within 15 cm⁻¹ of zero counts as 15. The modes are the whole cell's, at the search's settings. A site's share of the time includes its vibrations' free energy, and a rate from the lowest site counts only for that site's share. Only the sites and saddles that matter most were converged at 540 eV, and have their own hybrids and modes. The rest keep the search's energies, moved as those moved on average, though a hybrid can reorder them by a few tenths of an eV. A linear fit of ours, of the hybrids' energies to interatomic distances, then picked any further minima of charge +2 that a hybrid might put under the lowest, and up to three of those were converged too. One was passed over if it lay in another relaxed film, or if its own or a neighbour's undoing showed a gain in r²SCAN, or by that fit one of over half its depth in a hybrid. No value is the fit's. It also picked saddles to converge, where their assumed heights made a hybrid's way across seem too low or too high. A step's free energy is never taken as lower than that of either end. Where unconverged minima more than halved D in that way, the weightiest were converged too. A missed hop would make D too low, and a missed deeper site too high. A real film also has rarer and deeper sites than one cell, and other defects that trap, so fewer defects should move more slowly there. A formation energy has the Fermi level at the same method's conduction edge, with the atoms at rest, counts O from ½O₂ and H from ½H₂, and has Kumagai and Oba's correction for a charge's images, as the mean over the cell's converged structures at that charge. The level is the Fermi level at which the lowest forms that were found at the two charges tie, wherever they lie in the cell. It's counted from that edge, so one in the gap is negative. D is the vacancy's, as the net flow of O that it carries, and not a tracer's. D at the edge is for the Fermi level at the conduction edge, if the ionised vacancy freely becomes the cell's lowest neutral one, which is assumed not to move. That one's hops would raise it, and a lower neutral form would lower it. It leaves out the charge +1, and the change in vibrations between those two. In, Ga and Zn count as bonded to O within 2.65, 2.35 and 2.5 Å, and to H within 2.45, 2.2 and 2.25. A bond to O is broken or made if it passes that by 0.15 Å on both sides.", "film's_making": "The film is modelled by 8 cubic, periodic and stoichiometric cells of 168 atoms, with no surface and no hydrogen of their own. A learned potential cooled each from a melt, at 10 K/ps from 1,900 to 700 K, in a swollen box that it then released, which left it less dense, with wider voids. r²SCAN relaxed the cells to zero pressure, though a cube keeps a shear stress of about 1 GPa, and aged them: it put a vacancy (neutral, and +2) or a proton at each O, or a hydride beside each metal atom, relaxed, undid that and relaxed again, and kept any form that was over 0.04 eV lower with no O–O or metal–metal bond. A wider search can still find lower ones. A sputtered or ALD film isn't made so, and its structure may differ.", "known_errors": "An ionised vacancy's change fills much of so small a cell, so one cell's figures are rough. In six cells of different compositions, r²SCAN's search went on with more starts at every O, about 65% more hops and a longer anneal at 1,000 K. That found a lower way across in three, by 0.10 to 0.32 eV, and moved the barrier by 0.13 eV (root mean square; 9%) and D at 300 °C by 0.9 of a decade. In 12 cells the lowest site and the two weightiest saddles were converged again in a cell eight times as large, in r²SCAN at the lower cutoff and with no new search. The heights of 19 saddles moved by 0.27 eV (root mean square; 19% of the mean barrier), and by up to 0.8, while 5 didn't converge. None of those cells was of lowered density. A minimum that is nearer to several relaxed films than to the first takes the greatest of their gains, which may be too much. At the search's own sites every method takes r²SCAN's gain, which the lowest has in about a third of the cells. Some of a site's depth in a hybrid may be a gain of the film's that r²SCAN lacks. The remaining tests were of single hops in such films. At the full cutoff and with opposite finite differences, 12 hops' r²SCAN prefactors moved by 0.08 of a decade (root mean square; 20%), but the harmonic approximation itself wasn't tested. At the same structures, 31 r²SCAN barriers differed in VASP by 0.05 eV (root mean square; 6%). Against the RPA at the same structures, 36 barriers of defects with H were on average 12% lower in r²SCAN, and 7 to 8% in HSE06 and DD-PBE0, while HISS's scattered by 12%. For 24 of bare vacancies, the root mean square difference was 5% in HSE06 and DD-PBE0, 10% in r²SCAN and 14% in HISS.", "lab_check": "We found no measured barrier or rate that is known to be this defect's, so these values are unchecked. Models of films' anneals and transistors' drift that were built on like calculations have missed their tests against measurements.", "cell": {"name": "cell 6", "atoms": "In24 Ga24 Zn24 O96", "side_Å": 13.27, "film's_density_g/cm³": 5.53, "defects_per_cm³": "4e+20"}, "search": "710 relaxations and 630 tried hops gave 482 minima and 297 saddles that were kept. Of those, 7 sites and 8 tops were converged at 540 eV and kept, which in r²SCAN at 300 °C have 100% of the defect's time and 83% of the resistance. The main ones are given.", "lowest_sites": [{"site": "O 156 (In3Zn)", "film's_change": {"furthest_move": "Zn by 1.71 Å", "move_over_0.5_Å": "2 Zn, 5 O, 1 In and 1 Ga", "bonds_broken": "3 In–O, 1 Ga–O and 2 Zn–O", "bonds_made": "1 In–O, 1 Ga–O and 3 Zn–O"}, "over_the_lowest_eV": {"r²SCAN": 0.0, "HSE06": 0.03, "DD-PBE0": 0.02, "HISS": 0.1, "HSE06, relaxed": 0.04}, "share_of_the_defect's_time_in_r²SCAN": {"100 °C": "20%", "400 °C": "16%"}, "notes": ["Here or in a minimum beside it the film itself has relaxed for good, for which 0.06 eV, from the search, was added to every method's energy."]}, {"site": "O 156 (In3Zn)", "film's_change": {"furthest_move": "In by 1.84 Å", "move_over_0.5_Å": "2 In, 2 Zn, 9 O and 2 Ga", "bonds_broken": "6 In–O, 2 Ga–O and 2 Zn–O", "bonds_made": "3 In–O, 1 Ga–O and 3 Zn–O"}, "over_the_lowest_eV": {"r²SCAN": 0.01, "HSE06": 0.0, "DD-PBE0": 0.0, "HISS": 0.12, "HSE06, relaxed": 0.0}, "share_of_the_defect's_time_in_r²SCAN": {"100 °C": "34%", "400 °C": "31%"}, "notes": ["Here or in a minimum beside it the film itself has relaxed for good, for which 0.06 eV, from the search, was added to every method's energy."]}, {"site": "O 156 (In3Zn)", "film's_change": {"furthest_move": "Zn by 1.57 Å", "move_over_0.5_Å": "2 Zn, 6 O, 1 In and 1 Ga", "bonds_broken": "4 In–O, 1 Ga–O and 3 Zn–O", "bonds_made": "1 In–O, 1 Ga–O and 3 Zn–O"}, "over_the_lowest_eV": {"r²SCAN": 0.02, "HSE06": 0.06, "DD-PBE0": 0.04, "HISS": 0.09, "HSE06, relaxed": 0.06}, "share_of_the_defect's_time_in_r²SCAN": {"100 °C": "45%", "400 °C": "51%"}}, {"site": "O 156 (In3Zn)", "film's_change": {"furthest_move": "Zn by 1.62 Å", "move_over_0.5_Å": "1 Zn and 1 O", "bonds_broken": "1 Zn–O", "bonds_made": "2 Zn–O"}, "over_the_lowest_eV": {"r²SCAN": 0.14, "HSE06": 0.07, "DD-PBE0": 0.0, "HISS": 0.0, "HSE06, relaxed": 0.08}, "share_of_the_defect's_time_in_r²SCAN": {"100 °C": "0%", "400 °C": "0%"}, "notes": ["Here or in a minimum beside it the film itself has relaxed for good, for which 0.06 eV, from the search, was added to every method's energy."]}], "lowest_way_across_in_r²SCAN": {"steps": 13, "sites": "O 137 (Ga2Zn), O 102 (InZn2), O 107 (In2Zn), O 94 (InGaZn2), O 137 (Ga2Zn)"}, "limiting_steps": [{"step": "O moves into the vacancy", "top": "a saddle", "sites": ["InZn2", "Ga2Zn"], "O_moves_Å": 1.75, "film's_change": {"furthest_move": "O by 1.75 Å", "move_over_0.5_Å": "2 O and 3 Zn", "bonds_broken": "1 Ga–O and 2 Zn–O", "bonds_made": "1 Ga–O and 3 Zn–O"}, "moving_O's_metals": "Ga at 1.80 Å (4 O), Zn at 1.83 Å (4 O)", "atoms_within_3.5_Å_of_the_moving_O_xyz": "O 0.00 0.00 0.00; Ga 0.52 -1.65 -0.50; Zn -1.28 0.95 -0.90; O 2.35 -1.20 -0.75; Ga 2.72 0.46 0.13; O -0.31 -2.21 -2.06; O 0.52 -0.77 2.97; O 2.17 2.18 0.58; O -0.55 2.87 -1.20; O -0.09 -3.10 0.62; O -0.79 2.11 2.38; In 0.30 3.27 0.90", "imaginary_wavenumber_cm⁻¹": 61, "over_the_lowest_site_eV": {"r²SCAN": 1.18, "HSE06": 1.32, "DD-PBE0": 1.4, "HISS": 1.74, "HSE06, relaxed": 1.33}, "prefactor_from_r²SCAN's_lowest_site_THz": {"100 °C": 64.0, "200 °C": 49.0, "300 °C": 42.0, "400 °C": 39.0}, "share_of_the_network's_resistance_in_r²SCAN": {"100 °C": "25%", "400 °C": "38%"}, "sets_the_barrier_in": ["DD-PBE0", "HISS", "HSE06, relaxed"]}, {"step": "the film rearranges about the defect", "top": "a saddle", "sites": ["Ga2Zn"], "O_moves_Å": 1.27, "film's_change": {"furthest_move": "O by 1.27 Å", "move_over_0.5_Å": "2 O", "bonds_broken": "2 In–O", "bonds_made": "1 Zn–O"}, "moving_O's_metals": "In at 2.10 Å (6 O), In at 2.14 Å (6 O), In at 2.39 Å (5 O), Zn at 2.40 Å (5 O)", "atoms_within_3.5_Å_of_the_moving_O_xyz": "O 0.00 0.00 0.00; In 0.41 1.63 -1.26; In -1.01 -1.51 1.13; In 0.16 1.29 2.00; Zn 1.83 -1.24 -0.93; O 1.61 2.01 0.65; O 1.29 -2.30 0.60; O -1.72 1.99 -0.99; O -0.34 -0.51 2.82; O 2.41 0.68 -1.75; O -1.21 -2.83 -0.46; In -2.94 1.06 0.39; O -3.09 -0.94 0.85; O -1.80 2.23 1.73", "imaginary_wavenumber_cm⁻¹": 110, "over_the_lowest_site_eV": {"r²SCAN": 1.23, "HSE06": 1.38, "DD-PBE0": 1.44, "HISS": 1.74, "HSE06, relaxed": 1.4}, "prefactor_from_r²SCAN's_lowest_site_THz": {"100 °C": 78.0, "200 °C": 61.0, "300 °C": 53.0, "400 °C": 49.0}, "share_of_the_network's_resistance_in_r²SCAN": {"100 °C": "26%", "400 °C": "8%"}}, {"step": "the film rearranges about the defect", "top": "a saddle", "sites": ["Ga2Zn"], "O_moves_Å": 0.7, "film's_change": {"furthest_move": "In by 1.58 Å", "move_over_0.5_Å": "1 In, 3 O and 1 Ga", "bonds_broken": "5 In–O, 1 Ga–O and 1 Zn–O", "bonds_made": "3 In–O and 1 Zn–O"}, "moving_O's_metals": "Ga at 1.80 Å (4 O), In at 2.04 Å (5 O)", "atoms_within_3.5_Å_of_the_moving_O_xyz": "O 0.00 0.00 0.00; Ga -1.44 -1.06 -0.13; In -0.27 1.87 0.77; O -1.06 -2.39 1.11; In 2.25 0.44 -1.86; O -1.37 -1.95 -1.81; O 0.64 -0.21 -2.93; O 2.99 -0.42 -0.18; O 2.04 2.13 0.69; O -3.15 -0.33 -0.24; O 0.07 3.22 -0.70; Ga 0.26 -2.03 -2.67; In 0.45 -2.21 2.49; O -2.36 2.17 1.15; O 0.51 -0.36 3.43", "over_the_lowest_site_eV": {"r²SCAN": 1.26, "HSE06": 1.46, "DD-PBE0": 1.51, "HISS": 1.81, "HSE06, relaxed": 1.46}, "share_of_the_network's_resistance_in_r²SCAN": {"100 °C": "18%", "400 °C": "9%"}}, {"step": "O moves into the vacancy", "top": "a saddle", "sites": ["InGaZn2", "Ga2Zn"], "O_moves_Å": 1.81, "film's_change": {"furthest_move": "Ga by 1.82 Å", "move_over_0.5_Å": "1 Ga and 3 O", "bonds_broken": "1 Ga–O and 1 Zn–O", "bonds_made": "1 In–O, 1 Ga–O and 1 Zn–O"}, "moving_O's_metals": "Ga at 1.75 Å (3 O), Zn at 1.88 Å (4 O)", "atoms_within_3.5_Å_of_the_moving_O_xyz": "O 0.00 0.00 0.00; Ga 0.99 -0.62 1.30; Zn 0.37 -0.93 -1.60; Zn 1.63 2.38 -0.64; O 2.34 -1.04 -1.56; O -2.15 0.68 2.13; In -3.08 -0.23 0.55; O -0.40 3.15 0.03; O 0.57 -0.88 3.01; O 2.69 -1.32 1.19; O 0.68 2.03 -2.43; O -2.75 1.66 -0.58; O -2.77 -1.43 -1.12; In -1.29 2.52 -1.79; Zn -1.60 -2.96 -0.71", "imaginary_wavenumber_cm⁻¹": 57, "over_the_lowest_site_eV": {"r²SCAN": 1.23, "HSE06": 1.33, "DD-PBE0": 1.37, "HISS": 1.6, "HSE06, relaxed": 1.32}, "prefactor_from_r²SCAN's_lowest_site_THz": {"100 °C": 15.0, "200 °C": 13.0, "300 °C": 13.0, "400 °C": 12.0}, "share_of_the_network's_resistance_in_r²SCAN": {"100 °C": "8%", "400 °C": "4%"}, "sets_the_barrier_in": ["r²SCAN", "HSE06"], "notes": ["Here or in a minimum beside it the film itself has relaxed for good, for which 0.06 eV, from the search, was added to every method's energy."]}], "long-range_barrier_eV": {"r²SCAN": 1.23, "HSE06": 1.33, "DD-PBE0": 1.4, "HISS": 1.74, "HSE06, relaxed": 1.33}, "its_range_across_methods": {"eV": 0.51, "percent_of_their_mean": 37}, "that_barrier_plus_the_lowest_site's_formation_energy_eV": {"r²SCAN": 3.45, "HSE06": 3.73, "DD-PBE0": 4.79, "HISS": 4.98, "HSE06, relaxed": 3.79}, "plainly_relaxed_vacancies_over_the_lowest_site_in_r²SCAN_eV": {"least": 0.14, "median": 1.78}, "level_(+2/0)_between_the_lowest_forms,_from_the_conduction_edge_eV": {"r²SCAN": 0.12, "HSE06": -0.09, "DD-PBE0": -0.56, "HISS": -0.37, "HSE06, relaxed": -0.12}, "diffusivity": {"100 °C": {"log10_of_D_in_cm²/s": {"r²SCAN": -17.6, "HSE06": -19.4, "DD-PBE0": -20.2, "HISS": -23.6, "HSE06, relaxed": -19.5}, "range_in_decades": 6.0, "log10_of_D_at_the_edge": {"r²SCAN": -17.6, "HSE06": -21.6, "DD-PBE0": -32.4, "HISS": -31.5, "HSE06, relaxed": -22.5}}, "200 °C": {"log10_of_D_in_cm²/s": {"r²SCAN": -14.2, "HSE06": -15.7, "DD-PBE0": -16.4, "HISS": -19.0, "HSE06, relaxed": -15.7}, "range_in_decades": 4.8, "log10_of_D_at_the_edge": {"r²SCAN": -14.2, "HSE06": -17.3, "DD-PBE0": -25.3, "HISS": -24.6, "HSE06, relaxed": -18.0}}, "300 °C": {"log10_of_D_in_cm²/s": {"r²SCAN": -12.0, "HSE06": -13.2, "DD-PBE0": -13.8, "HISS": -16.0, "HSE06, relaxed": -13.3}, "range_in_decades": 4.0, "log10_of_D_at_the_edge": {"r²SCAN": -12.0}}, "400 °C": {"log10_of_D_in_cm²/s": {"r²SCAN": -10.5, "HSE06": -11.5, "DD-PBE0": -12.0, "HISS": -13.9, "HSE06, relaxed": -11.6}, "range_in_decades": 3.4, "log10_of_D_at_the_edge": {"r²SCAN": -10.5, "HSE06": -12.6, "DD-PBE0": -17.4, "HISS": -16.9, "HSE06, relaxed": -13.1}}}, "Arrhenius_fit_of_D": {"activation_energy_eV": {"r²SCAN": 1.18, "HSE06": 1.31, "DD-PBE0": 1.36, "HISS": 1.61, "HSE06, relaxed": 1.31}, "log10_of_D0_in_cm²/s": {"r²SCAN": -1.6, "HSE06": -1.7, "DD-PBE0": -1.9, "HISS": -1.8, "HSE06, relaxed": -1.8}}, "notes": ["The defect was undone at 44 minima of charge +2, and gains of up to 0.06 eV were added back at 91 of all 482.", "At 1 of these sites and saddles the modes failed, or didn't suit a minimum or a saddle, so the others' stand in."], "run_times": ["rough r²SCAN relaxations of a search, in our DFT code, 176 runs (168 atoms): 37 to 1,889 s each on 4 vCPUs (AMD EPYC, Intel Xeon).", "rough r²SCAN searches for saddles, from guesses or nudged elastic bands, with their descents, in our DFT code, 272 runs (167 atoms): 109 to 5,083 s each on 4 vCPUs (AMD EPYC, Intel Xeon).", "rough r²SCAN nudged elastic bands with twice the images, and their saddles and descents, in our DFT code (167 atoms): 778 s on 8 vCPUs (Intel Xeon).", "r²SCAN relaxation and single point, in our DFT code, 7 runs (167 atoms): 192 to 555 s each on 8 vCPUs (AMD EPYC, Intel Xeon).", "single points in HSE06, DD-PBE0, HISS, with the search for lower states, in our DFT code, 8 runs (167 atoms): 680 to 1,089 s each on 16 vCPUs (AMD EPYC, Intel Xeon).", "HSE06 relaxation and single point, in our DFT code, 6 runs (167 atoms): 474 to 816 s each on 16 vCPUs (AMD EPYC, Intel Xeon).", "the whole cell's rough r²SCAN force constants, by finite differences, in our DFT code, 12 runs (167 atoms): 6,499 to 27,480 s each on 4 vCPUs (AMD EPYC, Intel Xeon).", "the whole cell's rough r²SCAN force constants, by finite differences, in our DFT code, 3 runs (167 atoms): 137 to 149 s each on one H100.", "single points in HSE06, DD-PBE0, HISS, with the search for lower states, in our DFT code, 7 runs (167 atoms): 41 to 59 s each on one H100.", "HSE06 relaxation and single point, in our DFT code (167 atoms): 30 s on one H100.", "r²SCAN saddle search and single point, in our DFT code, 8 runs (167 atoms): 202 to 859 s each on 8 vCPUs (AMD EPYC, Intel Xeon).", "HSE06 saddle search and single point, in our DFT code, 5 runs (167 atoms): 34 to 41 s each on one H100.", "HSE06 saddle search and single point, in our DFT code, 3 runs (167 atoms): 738 to 1,399 s each on 16 vCPUs (AMD EPYC, Intel Xeon).", "the molecule O₂ in each method, in our DFT code (2 atoms): 229 s on 8 vCPUs (AMD EPYC)."]}